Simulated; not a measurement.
{"reaction": "Ta((CH3)3CN)(N(CH3)2)3 + H2O2 → Ta((CH3)3CN)(N(CH3)2)2(OOH) + HN(CH3)2", "what": "Protolysis in the gas: the OOH of H2O2 takes the place of N(CH3)2 on Ta, and that leaves with its H.", "abbreviations": {"(CH3)3CN": "tert-butylimido, bound by N"}, "about": "One reaction of two uncharged molecules in the gas. The first is a precursor for atomic layer or chemical vapour deposition, a fragment of one or the product of its earlier exchanges, and the other a co-reactant, etchant, by-product or radical that it may meet. Such reactions run where doses overlap, and are only analogues of those on a surface. The reaction was listed by rule, so the same pair may react faster in another way, and its molecules may never have been made. Each is taken as a monomer, though some, such as BH3 and many of Al's, dimerise. Formulas show which atoms are joined, and no multiple bonds.", "method": {"program": "PySCF 2.15.1, in Gaussian basis sets with density fitting. Elements beyond Kr have scalar-relativistic core potentials, and lighter ones no relativity.", "search": "The learned potential OrbMol-v2 searched each molecule's shapes, conformers and spins. It sought the path from random guesses with the bonds half made, and by drawing the free molecules together, and followed each saddle down on both sides. Isomers of one complex are taken to interconvert freely.", "structures": "The lowest few forms of each molecule and the lowest path's saddles were relaxed in ωB97X-D3(BJ), in def2-TZVP with def2-SVP on C and H. So were that path's intermediates, and the reactants' complex and the deepest one where the potential binds them by over 34 kJ/mol, in one whole spin. That functional also gave the harmonic vibrations (by finite differences), the dipoles, the Mayer bond orders and the Hirshfeld charges, whose free atoms are spherical, spin-restricted Hartree–Fock ones.", "energies": "Single points on those structures in def2-TZVPD, with no counterpoise correction. ωB97M-V is the main method, and each molecule has the spin that is lowest in it. Open shells are unrestricted, and so is a singlet saddle, pair's complex or molecule with a partly filled d shell, where ωB97X-D3(BJ) finds that lower. Those states were tested for stability only in that functional, from which the others start. The d⁰ molecules of Cr, Ru and Os were tested too, unless a doubt says otherwise, but are taken as open shells only where all four functionals prefer that by 8 kJ/mol or more, since exact exchange favours it. Other singlet molecules are restricted and untested. r²SCAN has no exact exchange, and usually puts barriers too low. Spin–orbit coupling is left out, but for the levels of free O, OH and halogen atoms, which are from separate first-order PBE0 runs in our DFT code.", "thermal_terms": "Ideal gases at 1 bar, of rigid rotors with unscaled harmonic vibrations, each in one conformer. The entropy of modes under about 100 cm⁻¹ is damped by Grimme's formula. All the methods share these terms.", "rates": "Transition-state theory from the free reactants over each saddle, with Eckart's tunnelling. That is in series with their meeting, as hard spheres 5 Å across, and with the products' parting, by detailed balance with such a meeting (or for a single product, with its falling apart at kT/h). They're forward rates, in the limit of high pressure, with any complex in a steady state. An error of 10 kJ/mol changes one eightfold at 300 °C. The shared entropies' error can be tenfold too, and isn't in the spread."}, "known_errors": ["Against measurements on small molecules, ωB97M-V missed three of our five marks. Its reaction enthalpies are off by 7 kJ/mol on average (8%) in 27 cases with no transition metal, which passed, and by 20 (24%) in 14 with one, which missed. Its 16 rates of abstraction are off threefold on average, which passed. Its 12 other rates are off twentyfold, and their changes between like cases by 106%, which missed. The worst are its only two of transition metals: Ti(NMe2)4 with NH3 is ten million times too slow, for no known reason, and Fe(CO)4 with H2, which changes spin, 20,000 times too fast. Its 20 activation energies are off by 7 kJ/mol (42%), which missed. In that order CCSD(T), which lacks that Ti case, is off by 6%, 16%, elevenfold, eightfold and 21%. Four more cases have no calculated rate. Nearly all the rates are of silanes and germanes, and none is of Mo, W, Ru, Rh or Ir, nor of an exchange between centres, a silylation, an addition to an oxo or a transfer of O.", "In 47 random cases with a rate, most of them small, a separate search from other random starts gave one over ten times higher in 1 (2%), by 300,000 times, and over ten times lower in 2.", "DFT refines only the potential's lowest saddle for a stage, unless that fails. "], "molecules": {"Ta((CH3)3CN)(N(CH3)2)3": {"spin": "singlet", "reacting_bonds": ["Ta–N 2.00 Å, order 1.06"], "charges_e": ["Ta +0.67"], "dipole_D": 1.52, "symmetry_number": 3}, "H2O2": {"spin": "singlet", "reacting_bonds": ["H–O 0.97 Å, order 0.98"], "dipole_D": 1.85, "symmetry_number": 2}, "Ta((CH3)3CN)(N(CH3)2)2(OOH)": {"spin": "singlet", "reacting_bonds": ["Ta–O 2.01 Å, order 0.83; summed over that group's 2 donor atoms, 1.09"], "charges_e": ["Ta +0.67"], "dipole_D": 2.39, "symmetry_number": 1}, "HN(CH3)2": {"spin": "singlet", "reacting_bonds": ["H–N 1.01 Å, order 0.98"], "dipole_D": 1.07, "symmetry_number": 1}}, "reaction_enthalpy_at_298_K_kJ_mol": {"ωB97M-V": -65.4, "PW6B95-D3(BJ)": -64.9, "PBE0-D3(BJ)": -59.4, "r²SCAN-D4": -72.2, "range": "12.8 kJ/mol, 20% of their mean size", "signs": "agree"}, "of_which_zero_point_kJ_mol": 5.5, "reaction_entropy_at_298_K_J_mol_K": 8.5, "ωB97M-V_reaction_free_energy_at_1_bar_kJ_mol": {"100 °C": -68.9, "200 °C": -70.3, "300 °C": -71.6, "400 °C": -73.0}, "paths": [{"whole_spin": "singlet", "tries": 224, "path": "The lowest found. A lower one may exist.", "stages": [{"saddle_between": "the reactants' complex and the products' complex, by descents on the potential, whose saddle is like this one", "imaginary_mode_cm-1": "595i", "enthalpy_over_the_free_reactants_at_298_K_kJ_mol": {"ωB97M-V": -38.2, "PW6B95-D3(BJ)": -29.7, "PBE0-D3(BJ)": -37.3, "r²SCAN-D4": -48.6, "range": "18.9 kJ/mol, 49% of their mean size", "signs": "agree"}, "of_which_zero_point_kJ_mol": 1.0, "entropy_at_298_K_J_mol_K": -184.4, "parting": ["Ta–N 2.17 Å, order 0.66", "H–O 1.25 Å, order 0.50"], "forming": ["Ta–O 2.40 Å, order 0.28; summed over that group's 2 donor atoms, 0.34", "H–N 1.24 Å, order 0.51"], "charge_on_the_first_reactants_atoms_e": 0.12, "structure_Å": "Ta 0.00 0.00 0.00; C -3.26 1.01 -2.00; H -2.73 0.54 -2.85; H -4.10 1.61 -2.40; H -3.67 0.22 -1.36; C -2.29 1.90 -1.20; C -1.69 2.97 -2.13; H -1.12 2.50 -2.94; H -2.48 3.59 -2.58; H -1.01 3.63 -1.57; C -3.04 2.59 -0.04; H -3.49 1.83 0.62; H -2.35 3.20 0.55; H -3.85 3.24 -0.42; N -1.24 1.09 -0.65; C -2.46 -0.91 1.62; H -2.94 -0.60 0.68; H -2.85 -1.92 1.88; H -2.79 -0.21 2.41; N -1.02 -0.93 1.47; C -0.38 -1.38 2.70; H -0.62 -2.44 2.92; H -0.72 -0.78 3.57; H 0.71 -1.28 2.65; C 0.78 -0.17 -2.97; H -0.11 0.38 -3.32; H 1.54 0.57 -2.66; H 1.19 -0.75 -3.82; N 0.44 -1.04 -1.85; C -0.59 -2.02 -2.21; H -0.80 -2.67 -1.34; H -0.25 -2.66 -3.04; H -1.52 -1.52 -2.51; C 1.34 2.73 0.49; H 0.39 3.03 0.04; H 2.17 3.14 -0.11; H 1.41 3.18 1.50; N 1.42 1.27 0.56; C 2.67 0.87 1.21; H 2.72 1.26 2.24; H 3.53 1.28 0.66; H 2.77 -0.22 1.24; O 1.47 -1.83 0.49; H 1.04 -2.67 0.70; O 2.30 -2.13 -0.66; H 1.46 -1.64 -1.44"}], "lowest_complexes_found": [{"what": "the products' complex", "enthalpy_over_the_free_reactants_at_298_K_kJ_mol": {"ωB97M-V": -131.1, "PW6B95-D3(BJ)": -124.1, "PBE0-D3(BJ)": -118.5, "r²SCAN-D4": -133.7, "range": "15.2 kJ/mol, 12% of their mean size", "signs": "agree"}, "entropy_at_298_K_J_mol_K": -184.4, "parting": ["Ta–N 2.38 Å, order 0.34", "H–O 2.66 Å, order 0.00"], "forming": ["Ta–O 2.03 Å, order 0.80; summed over that group's 2 donor atoms, 1.09", "H–N 1.02 Å, order 0.95"], "charge_on_the_first_reactants_atoms_e": 0.08}, {"what": "the reactants' complex", "enthalpy_over_the_free_reactants_at_298_K_kJ_mol": {"ωB97M-V": -35.5, "PW6B95-D3(BJ)": -28.0, "PBE0-D3(BJ)": -33.9, "r²SCAN-D4": -42.3, "range": "14.3 kJ/mol, 41% of their mean size", "signs": "agree"}, "entropy_at_298_K_J_mol_K": -171.8, "parting": ["Ta–N 2.11 Å, order 0.77", "H–O 1.04 Å, order 0.81"], "forming": ["Ta–O 2.54 Å, order 0.20; summed over that group's 2 donor atoms, 0.25", "H–N 1.60 Å, order 0.17"], "charge_on_the_first_reactants_atoms_e": -0.01}]}], "rates": {"°C": [100, 200, 300, 400], "log10_rate_constant_cm3_per_molecule_and_s": {"ωB97M-V": [-10.7, -11.6, -12.2, -12.6], "PW6B95-D3(BJ)": [-11.9, -12.6, -13.0, -13.2], "PBE0-D3(BJ)": [-10.8, -11.7, -12.3, -12.6], "r²SCAN-D4": [-9.6, -10.5, -11.2, -11.7], "range": [2.3, 2.1, 1.8, 1.5]}, "ωB97M-V_log10_chance_per_collision": [-1.3, -2.3, -2.9, -3.3], "ωB97M-V_limited_at_300_°C_by": "a saddle", "ωB97M-V_tunnelling_factor_at_the_highest_saddle": [1.0, 1.0, 1.0, 1.0]}, "doubts": ["Some of these results are doubtful; see the notes after them."], "notes_on_the_results": {"doubts": ["On the potential the singlet saddle's descent towards the products stops in a strained form, about 31 kJ/mol over them. The way between the two wasn't sought, so the barrier may be higher.", "Its highest saddle lies below the free reactants in electronic energy, where transition-state theory overstates the rate. No barrier was sought on the way into the complex before it."]}, "run_times": ["search over shapes, conformers and spins, with the learned potential OrbMol-v2, 2 runs (36 to 42 atoms): 198 to 234 s each on 16 vCPUs (AMD EPYC).", "ωB97X-D3(BJ) relaxations and vibrations, and single points in four functionals, in PySCF (42 atoms): 6,239 s on 32 vCPUs (AMD EPYC).", "search over shapes, conformers and spins, with the learned potential OrbMol-v2, 2 runs (4 to 10 atoms): 14 to 25 s each on 4 vCPUs (AMD EPYC).", "ωB97X-D3(BJ) relaxations and vibrations, and single points in four functionals, in PySCF, 2 runs (4 to 10 atoms): 23 to 95 s each on 4 vCPUs (AMD EPYC).", "ωB97X-D3(BJ) relaxations and vibrations, and single points in four functionals, in PySCF (36 atoms): 5,759 s on 16 vCPUs (AMD EPYC).", "search for a reaction's path, with the learned potential OrbMol-v2 (46 atoms): 4,162 s on 16 vCPUs (AMD EPYC).", "ωB97X-D3(BJ) saddle search and vibrations, and single points in four functionals, in PySCF (46 atoms): 13,229 s on 32 vCPUs (AMD EPYC).", "ωB97X-D3(BJ) relaxation of a complex, its vibrations, and single points in four functionals, in PySCF, 2 runs (46 atoms): 10,724 to 19,784 s each on 32 vCPUs (AMD EPYC).", "search for a reaction's path, with the learned potential OrbMol-v2 (46 atoms): 2,239 s on 32 vCPUs (AMD EPYC)."]}